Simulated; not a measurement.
{"formula": "Cm2BrCl5", "space_group": "Pm", "property": "effective masses", "method": {"name": "r²SCAN+rVV10 without spin–orbit coupling or phonons, as the bare bands' conductivity masses, averaged over each edge's carriers at 300 K", "program": "The DFT code and BoltzTraP2 26.3.1"}, "notes": ["A carrier's mass is the harmonic mean over directions.", "The distance to the next band is the least at one k-point, among the states within 0.1 eV of the edge.", "The masses are averaged over magnetic domains.", "The moments are held in their order, which a real crystal may have lost at 300 K. Another order, even of nearly the same energy, can halve or double a heavy mass.", "Values are capped at 50 mₑ. A heavier mass is only rough, and the interpolation's noise can make it far too light.", "In reality an actinide's 5f bands are much changed by spin–orbit coupling and by correlation, which are left out, so the figures for any edge that is made of them are only a rough guide.", "The remaining notes are on the crystal's structure and ground state.", "Nearly all the compounds of Cm from which the hull is built are copies of like elements' compounds, so a missing competing phase is likelier than usual.", "The gap of a halide in r²SCAN+rVV10 is typically 25 to 35% too narrow, by our tests.", "With spin–orbit coupling a gap in r²SCAN+rVV10 is usually too narrow, so it needn't be nearer the real one than the gap without.", "r²SCAN+rVV10 can choose the wrong magnetic order, or give one to a crystal that really has none."], "caution": "Some of these results are doubtful; see the notes after them.", "values": {"electron_mass_mₑ": "over 50", "electron_masses_by_direction_mₑ": {"along b": "over 50", "at 3° from the normal to the bc plane": "over 50", "at 3° from c": "over 50"}, "electron_density_of_states_mass_mₑ": 30, "effective_density_of_conduction_states_at_300_K_per_cm3": 4.2e+21, "distance_to_the_next_conduction_band_of_its_spin_eV": 0.0, "hole_mass_mₑ": 4.5, "hole_masses_by_direction_mₑ": {"along b": 3.4, "along [101]": 3.5, "at 2° from [10−1]": 12}, "hole_density_of_states_mass_mₑ": 7.7, "effective_density_of_valence_states_at_300_K_per_cm3": 5.4e+20, "distance_to_the_next_valence_band_of_its_spin_eV": 0.01}, "structure": {"cell": {"a": 7.325, "b": 4.205, "c": 7.47, "beta": 118.48}, "sites": [["Cm", "1a", 0, 0, 0], ["Cm", "1b", 0.3371, 0.5, 0.6679], ["Br", "1a", 0.3919, 0, 0.4121], ["Cl", "1a", 0.0597, 0, 0.6338], ["Cl", "1a", 0.5797, 0, 0.942], ["Cl", "1b", 0.2744, 0.5, 0.0191], ["Cl", "1b", 0.7642, 0.5, 0.7334], ["Cl", "1b", 0.9728, 0.5, 0.2488]], "relaxed_in": "r²SCAN+rVV10", "starting_structure": "a guess, made by putting other elements into another crystal's structure, with its cell estimated from like compounds, by learned potentials and a fit to DFT's volumes"}, "ground_state": {"method": "r²SCAN+rVV10", "program": "dft", "energy_above_hull_meV_per_atom": 4, "magnetic_order": "antiferromagnetic"}, "notes_on_the_results": {"notes": ["Electrons: 74 mₑ along b, 81 at 3° from the normal to the bc plane and 110 at 3° from c, with a harmonic mean of 87. Their density-of-states mass, with all bands and valleys, is 30.2 mₑ. At the edge's own wavevector, the next band of its spin lies 0.01 eV higher. Among the states within 0.1 eV of the edge, that vertical distance falls to zero.", "HSE06 puts a band edge in another valley, so the masses may differ from these.", "The magnetic cell is twice as large as the crystal's primitive cell. That folds the bands, so the next band can be the same one, brought from another wavevector."], "on_the_method": {"known_error": "We have no test on magnets or on bands as narrow as its electrons' and holes', whose masses depend strongly on the functional, and whose real carriers often hop as small polarons."}}, "run_times": {"this_property": ["r²SCAN+rVV10 single point with band energies, 5 runs (16 atoms, 120 k-points, spin-polarised): from 3.5 min (bands at 320 k-points) to 7.0 min (bands at 296 k-points) on 16 vCPUs, summing to 26 min.", "BoltzTraP2, band interpolation and Boltzmann transport (16 atoms, 44 bands, 605 irreducible k-points): 14 s on 4 vCPUs (AMD EPYC).", "Together these used 6.9 vCPU-hours."]}}